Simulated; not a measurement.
{"material": "Fm-3m Ni(111) on P-3m1 SrZn₂P₂(0001)", "family": "metals on semiconductors and insulators", "design": {"substrate": "SrZn2P2", "film": "Ni", "fit": 1}, "method": "One abrupt interface between two stoichiometric slabs in vacuum, at 0 K, with the film strained to the substrate. Indices are on the axes of each space group's standard setting. Each crystal was relaxed beforehand in r²SCAN+rVV10 in VASP. The learned potential PET-MAD ranked its faces and endings, and with D3 chose the arrangement, and but for magnetic metals and some other magnets set the film's thinning and inner displacements and each slab's far face, which DFT holds as they are. r²SCAN+rVV10 in our DFT code (PAW, 480 eV, dipole correction) relaxed up to 6 Å on each side of the interface, and the same atoms of each slab alone, for up to three pairs of endings. The values are those of the pair with the highest work of separation less the cost of its two cuts, which is the potential's less what the bare slabs gain in DFT. Band edges are those of the unstrained bulk crystals in HSE06, plus any spin–orbit shift from r²SCAN in VASP, lined up by the atoms' potentials in each slab's middle, and followed to the interface along any field there.", "check_against_measurements": {"summary": "The barriers were compared with published measurements on 249 pairs, whatever face was measured and with a pair's two barriers related by its measured gap, and were 0.45 eV off for electrons and 0.53 for holes (root mean square), with the largest misses on wide gaps. Their differences between two substrates under one metal beat predicting none, though for electrons only narrowly without the gaps of over 5 eV, but those between two metals on one substrate didn't: they were 0.44 eV off against 0.38, though 70% of those measured at 0.2 eV or more had the right sign. The works were compared with those of 62 pairs, mostly from liquid drops on ceramics or glass and then raised by 28% (the median by which the solid metals' calculated surface energies exceed their liquids' measured surface tensions), and were 0.76 J/m² too high on average, most of all on nitrides, SiC and diamond, and their differences were worse than predicting none (1.04 against 0.54 J/m²). The dipole is unchecked. Where two metals' barriers were calculated to differ by 0.65 eV or more, the measured difference was typically a third of that, so a ranking of metals is the calculation's, and may not hold in real contacts. The 25 electron barriers that were calculated at 0.6 eV or less, with 1.5 eV or more for holes, were 0.5 eV too low on average. About a fifth of the library was added after this comparison: most of its magnets, ordered alloys and semimetals, every crystal of over 24 atoms, and those with Pr, Nd or a noble gas. Eleven electron barriers with those metals, seven of them Cr's, were then 0.77 eV off, or 0.43 without Cr on BN, which was 2.2 eV too low. Three more were stopped unfinished.", "properties": {"electron barrier": {"bar": "missed, with an error in a change of substrate of 0.63 eV, against a bar of 0.40 and 1.31 for predicting no change", "least_change_taken_as_resolved": "0.65 eV"}, "hole barrier": {"bar": "missed, with an error in a change of substrate of 0.80 eV, against a bar of 0.40 and 1.71 for predicting no change", "least_change_taken_as_resolved": "0.8 eV"}}, "failed": {"a barrier's change between two metals on one substrate": "an error of 0.44 eV, against a bar of 0.40 and 0.38 for predicting no change", "work of separation": "an error in a change of 1.04 J/m², against a bar of 0.45 and 0.54 for predicting no change"}}, "known_limit": "Against measurements of liquid metals on crystals with a gap, this method's works of separation did worse than predicting no change. They are those of ideal, clean faces, and can be many times the measured ones, above all on diamond, SiC and nitrides.", "warnings": ["Nothing tests how far the two crystals would react in time, or whether this interface could be grown. Other faces, endings or oxygen contents can give very different values."], "substrate": {"formula": "SrZn2P2", "space_group": "P-3m1", "lattice_lengths_A": [4.068, 4.068, 7.079], "face": "(0001)", "cells_in_the_ending": 1, "outer_planes_before_relaxing": "Zn, P at 0.7 Å, Sr at 2.6 Å", "on_the_relaxed_bare_face": "each element's outermost atom lies at a depth of 0.0 Å for Zn, 0.3 Å for P and 2.4 Å for Sr", "hse06_gap_eV": 1.45, "r2scan_rvv10_gap_without_spin_orbit_coupling_eV": 1.05, "spin_orbit_coupling_included": true, "bare_ionisation_energy_eV": 5.01, "bare_electron_affinity_eV": 3.56}, "film": {"formula": "Ni", "space_group": "Fm-3m", "lattice_lengths_A": [3.469, 3.469, 3.469], "face": "(111)", "cells_in_the_ending": 1, "outer_planes_before_relaxing": "Ni, Ni at 2.0 Å", "note": "The lattice lengths are the unstrained crystal's, and the bare levels the strained film's.", "bare_work_function_eV": 5.17}, "fit": "3 cells of Ni(111) on 1 of SrZn₂P₂(0001), with [11-2] along [11-20], in 14.3 Å² and 38 atoms; the film is strained by −4.2% and −4.2% in the plane and +4.7% along its normal", "values": {"electron_barrier_eV": 0.45, "hole_barrier_eV": 0.99, "work_of_separation_J_per_m2": 2.18, "shortest_distance_across_A": 2.37, "interface_dipole_eV": 1.16}, "standard_errors": {}, "definitions": {"electron_barrier_eV": "The substrate's conduction edge less the Fermi level.", "hole_barrier_eV": "The Fermi level less the substrate's valence edge.", "work_of_separation_J_per_m2": "The energy to part the interface into two relaxed slabs, with the film still strained.", "shortest_distance_across_A": "The shortest distance between an atom of the substrate and one of the film.", "interface_dipole_eV": "How far joining raises the film's levels against the substrate's, from where a common vacuum level puts them."}, "search": ["the learned potential PET-MAD, with D3's dispersion, relaxed 32 placings, and has a work of separation of 2.79 J/m² for this one", "SrZn₂P₂ ends, before relaxing and in one cell of its face, in Zn, P at 0.7 Å, Sr at 2.6 Å", "in the search, ferromagnetic Ni kept its bulk's structure throughout"], "other_endings": [], "bonding": "shortest distance across 2.37 Å (Ni–P, the film's atom first); contacts within 1.17 times their covalent radii and 0.7 Å of both atoms' shortest: Ni–P 20.9 per nm² at 2.37–2.38 Å, Ni–Zn 20.9 per nm² at 2.46 Å", "structure": {"cell_A": [[4.068, 0.0, 0.0], [-2.034, 3.523, 0.0], [0.0, 0.0, 51.84]], "symbols": "Zn P Sr P Zn Zn P Sr P Zn Zn P Sr P Zn Zn P Sr P Zn Ni Ni Ni Ni Ni Ni Ni Ni Ni Ni Ni Ni Ni Ni Ni Ni Ni Ni", "substrate_atoms": 20, "positions_from_the_learned_potential_A": [[2.03, 1.18, 6.8], [-0.0, 2.35, 7.14], [4.07, 0.0, 9.21], [2.03, 1.17, 11.14], [-0.0, 2.35, 11.81], [2.03, 1.17, 13.65], [-0.0, 2.35, 14.32], [0.0, 0.0, 16.27], [2.03, 1.17, 18.22], [-0.0, 2.35, 18.89], [2.03, 1.17, 20.73], [-0.0, 2.35, 21.4], [0.0, 0.0, 23.35], [2.03, 1.17, 25.3], [-0.0, 2.35, 25.97], [2.03, 1.17, 27.81], [-0.0, 2.35, 28.48], [2.03, 3.52, 30.4], [2.03, 1.17, 32.7], [-0.0, 2.35, 32.53], [2.03, 1.18, 45.04], [2.71, 0.0, 42.95], [3.39, 1.18, 40.85], [2.03, 1.18, 38.75], [2.71, 0.0, 36.66], [3.39, 1.18, 34.56], [-0.0, 2.35, 45.04], [0.67, 1.18, 42.95], [1.35, 2.35, 40.85], [-0.0, 2.35, 38.75], [0.67, 1.18, 36.66], [1.35, 2.35, 34.56], [4.06, 0.0, 45.04], [2.71, 2.35, 42.95], [1.35, 0.0, 40.85], [4.06, 0.0, 38.75], [2.71, 2.35, 36.66], [1.35, 0.0, 34.56]], "relaxed_positions_A": [[2.03, 1.18, 6.8], [-0.0, 2.35, 7.14], [4.07, 0.0, 9.21], [2.03, 1.17, 11.14], [0.0, 2.35, 11.81], [2.03, 1.17, 13.65], [0.0, 2.35, 14.32], [0.0, 0.0, 16.27], [2.03, 1.17, 18.22], [0.0, 2.35, 18.89], [2.03, 1.17, 20.73], [0.0, 2.35, 21.4], [0.0, 0.0, 23.35], [2.03, 1.17, 25.3], [0.0, 2.35, 25.97], [2.03, 1.17, 27.81], [-0.0, 2.35, 28.47], [2.03, 3.52, 30.41], [2.03, 1.17, 32.66], [-0.0, 2.35, 32.57], [2.03, 1.17, 44.97], [2.71, -0.0, 42.87], [3.38, 1.17, 40.78], [2.03, 1.17, 38.72], [2.71, -0.01, 36.67], [3.38, 1.16, 34.62], [-0.01, 2.35, 44.97], [0.67, 1.17, 42.87], [1.35, 2.35, 40.78], [-0.0, 2.35, 38.73], [0.67, 1.18, 36.67], [1.37, 2.35, 34.62], [4.06, -0.0, 44.97], [2.71, 2.35, 42.87], [1.35, -0.0, 40.78], [4.06, -0.0, 38.73], [2.71, 2.36, 36.67], [1.35, 0.02, 34.61]], "largest_force_eV_per_A": 0.03}, "run_times": ["structure search with the learned potential PET-MAD and D3 (38 atoms): 67 s on 16 vCPUs (AMD EPYC).", "r²SCAN+rVV10 potentials and edges of a bulk crystal in our DFT code (5 atoms): 5 s on 16 vCPUs (AMD EPYC).", "HSE06 band edges of a bulk crystal in our DFT code (5 atoms): 10 s on 16 vCPUs (Intel Xeon).", "r²SCAN+rVV10 relaxation of a slab in our DFT code, 3 runs (18 to 38 atoms): 15 to 463 s each on 16 vCPUs (AMD EPYC, Intel Xeon).", "r²SCAN+rVV10 single point of a slab in our DFT code, 3 runs (18 to 38 atoms): 29 to 643 s each on 16 vCPUs (AMD EPYC, Intel Xeon)."]}